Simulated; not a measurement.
{"material": "Amm2 BaTiO₃(010) on F-43m BP(110)", "family": "junctions of semiconductors and insulators", "design": {"substrate": "BP", "film": "BaTiO3 Amm2", "fit": 1}, "method": "One abrupt interface between two stoichiometric slabs in vacuum, at 0 K, with the film strained to the substrate. Indices are on the axes of each space group's standard setting. Each crystal was relaxed beforehand in r²SCAN+rVV10 in VASP. The learned potential PET-MAD ranked its faces and endings, and with D3 chose the arrangement, and but for magnetic metals and some other magnets set the film's thinning and inner displacements and each slab's far face, which DFT holds as they are. r²SCAN+rVV10 in our DFT code (PAW, 480 eV, dipole correction) relaxed up to 6 Å on each side of the interface, and the same atoms of each slab alone, for up to three pairs of endings. The values are those of the pair with the highest work of separation less the cost of its two cuts, which is the potential's less what the bare slabs gain in DFT. Band edges are those of the unstrained bulk crystals in HSE06, plus any spin–orbit shift from r²SCAN in VASP, lined up by the atoms' potentials in each slab's middle, and followed to the interface along any field there.", "check_against_measurements": {"summary": "The valence offsets were compared with published measurements on 103 pairs, whatever face was measured, and the conduction offsets on 40, many of them derived from measured gaps. They were 0.91 and 0.93 eV off (root mean square). Half of the valence offsets were within 0.38 eV, but 19 missed by over 1 eV, and the worst by 3.9 eV. Sorted afterwards, those with a face that is said to be made neutral by a partly filled plane, or with a warning of a field, did no better than predicting no change, and those with a gap of over 6 eV were about 1.2 eV off. The work and the dipole are unchecked. About a fifth of the library was added after this comparison: most of its magnets, ordered alloys and semimetals, every crystal of over 24 atoms, and those with Pr, Nd or a noble gas.", "properties": {"valence offset": {"bar": "missed, with a mean error in a change of 0.92 eV, against a bar of 0.35 and 1.76 for predicting no change", "least_change_taken_as_resolved": "0.95 eV"}, "conduction offset": {"bar": "missed, with a mean error in a change of 0.70 eV, against a bar of 0.35 and 1.42 for predicting no change", "least_change_taken_as_resolved": "0.95 eV"}}}, "known_limit": "Our DFT code often warns that a k-mesh, which is shifted off Γ, lacks the crystal's symmetry. For 107 bulk crystals with that warning, the HSE06 gaps were within 0.1 eV of VASP's. Its effect on the slabs is untested.", "warnings": ["Nothing tests how far the two crystals would react in time, or whether this interface could be grown. Other faces, endings or oxygen contents can give very different values."], "caution": "Some of these results are doubtful; see the notes after them.", "substrate": {"formula": "BP", "space_group": "F-43m", "lattice_lengths_A": [4.527, 4.527, 4.527], "face": "(110)", "cells_in_the_ending": 1, "outer_planes_before_relaxing": "BP, BP at 1.6 Å", "on_the_relaxed_bare_face": "each element's outermost atom lies at a depth of 0.0 Å for P and 0.5 Å for B", "hse06_gap_eV": 1.95, "r2scan_rvv10_gap_without_spin_orbit_coupling_eV": 1.38, "spin_orbit_coupling_included": false, "bare_ionisation_energy_eV": 6.09, "bare_electron_affinity_eV": 4.14}, "film": {"formula": "BaTiO3", "space_group": "Amm2", "lattice_lengths_A": [3.972, 5.668, 5.683], "face": "(010)", "cells_in_the_ending": 1, "outer_planes_before_relaxing": "O, BaTiO at 1.4 Å, O₂ at 2.8 Å (the cut goes through a plane of O₂, and leaves it partly filled, with O)", "on_the_relaxed_bare_face": "each element's outermost atom lies at a depth of 0.0 Å for O, 1.1 Å for Ba and 1.3 Å for Ti", "note": "The lattice lengths are the unstrained crystal's, and the bare levels the strained film's.", "hse06_gap_eV": 3.52, "r2scan_rvv10_gap_without_spin_orbit_coupling_eV": 2.44, "spin_orbit_coupling_included": true, "bare_ionisation_energy_eV": 7.11, "bare_electron_affinity_eV": 3.6}, "fit": "2 cells of BaTiO₃(010) on 3 of BP(110), with [001] along [1-1-2], in 43.5 Å² and 154 atoms; the film is strained by −1.3% and −2.4% in the plane and +1.1% along its normal", "values": {"valence_offset_eV": -2.82, "conduction_offset_eV": -1.25, "work_of_separation_J_per_m2": 1.57, "shortest_distance_across_A": 1.45, "interface_dipole_eV": -1.79, "alignment": "staggered (type II), with the lower conduction edge in BaTiO₃ and the higher valence edge in BP"}, "standard_errors": {"valence_offset_eV": 0.2, "conduction_offset_eV": 0.2, "interface_dipole_eV": 0.2}, "definitions": {"valence_offset_eV": "The film's valence edge less the substrate's.", "conduction_offset_eV": "The film's conduction edge less the substrate's.", "work_of_separation_J_per_m2": "The energy to part the interface into two relaxed slabs, with the film still strained.", "shortest_distance_across_A": "The shortest distance between an atom of the substrate and one of the film.", "interface_dipole_eV": "How far joining raises the film's levels against the substrate's, from where a common vacuum level puts them.", "standard_errors": "Rough allowances for tied endings, a field in a slab, charge in r²SCAN's bands or a semimetal's gap on the k-mesh. They aren't statistical, and leave out the method's own error."}, "search": ["the learned potential PET-MAD, with D3's dispersion, relaxed 32 placings, and has a work of separation of 1.67 J/m² for this one", "BP ends, before relaxing and in one cell of its face, in BP, BP at 1.6 Å", "BaTiO₃ ends, before relaxing and in one cell of its face, in O, BaTiO at 1.4 Å, O₂ at 2.8 Å (the cut goes through a plane of O₂, and leaves it partly filled, with O)"], "other_endings": [], "bonding": "shortest distance across 1.45 Å (O–B, the film's atom first); contacts within 1.17 times their covalent radii and 0.7 Å of both atoms' shortest: O–B 4.6 per nm² at 1.45–1.47 Å, Ba–B 2.3 per nm² at 3.09 Å, Ba–P 4.6 per nm² at 3.15–3.17 Å", "structure": {"cell_A": [[3.201, 4.527, 0.0], [-6.402, 4.527, 0.0], [0.0, 0.0, 56.0]], "symbols": "B P B P B P B P B P B P B P B P B P B P B P B P B P B P B P B P B P B P B P B P B P B P B P B P B P B P B P B P B P B P B P B P B P B P B P B P B P B P B P B P B P B P O Ba Ti O O O Ba Ti O O O Ba Ti O O O Ba Ti O O O Ba Ti O O O Ba Ti O O O Ba Ti O O O Ba Ti O O O Ba Ti O O O Ba Ti O O O Ba Ti O O O Ba Ti O O O Ba Ti O O O Ba Ti O O", "substrate_atoms": 84, "positions_from_the_learned_potential_A": [[-1.6, 6.56, 7.47], [-3.2, 5.61, 6.99], [-3.2, 4.53, 8.71], [-4.8, 3.43, 8.74], [-1.6, 6.79, 10.35], [-3.2, 5.66, 10.33], [-3.2, 4.53, 11.94], [-1.6, 7.92, 11.94], [-1.6, 6.79, 13.54], [-3.2, 5.66, 13.54], [-3.2, 4.53, 15.14], [-4.8, 3.4, 15.14], [-1.6, 6.79, 16.74], [-3.2, 5.66, 16.74], [-3.2, 4.53, 18.34], [-4.8, 3.4, 18.34], [-1.6, 6.79, 19.94], [-3.2, 5.66, 19.94], [-3.2, 4.53, 21.54], [-4.8, 3.4, 21.54], [-1.61, 6.79, 23.14], [-3.2, 5.65, 23.15], [-3.2, 4.5, 24.74], [-1.61, 7.91, 24.74], [-1.62, 6.75, 26.33], [-3.21, 5.62, 26.33], [-3.31, 4.57, 28.02], [-1.66, 7.83, 27.96], [-4.8, 6.56, 7.47], [0.0, 1.09, 6.99], [0.0, 0.0, 8.71], [1.6, 3.43, 8.74], [-4.8, 6.79, 10.35], [0.0, 1.13, 10.33], [0.0, 0.0, 11.94], [1.6, 3.4, 11.94], [1.6, 2.26, 13.54], [-0.0, 1.13, 13.54], [0.0, 0.0, 15.14], [1.6, 3.4, 15.14], [1.6, 2.26, 16.74], [-0.0, 1.13, 16.74], [0.0, 0.0, 18.34], [1.6, 3.4, 18.34], [1.6, 2.26, 19.94], [-0.0, 1.13, 19.94], [0.0, 0.0, 21.54], [1.6, 3.4, 21.54], [-4.8, 6.79, 23.12], [-0.0, 1.14, 23.13], [3.19, 4.53, 24.72], [1.6, 3.39, 24.7], [-4.78, 6.74, 26.25], [-0.02, 1.19, 26.32], [-3.21, 8.78, 27.52], [1.6, 3.38, 27.75], [-1.6, 2.03, 7.47], [0.0, 5.61, 6.99], [0.0, 4.53, 8.71], [-1.6, 3.43, 8.74], [-1.6, 2.26, 10.35], [0.0, 5.66, 10.33], [-0.0, 4.53, 11.94], [-1.6, 3.4, 11.94], [-1.6, 2.26, 13.54], [-0.0, 5.66, 13.54], [-0.0, 4.53, 15.14], [-1.6, 3.4, 15.14], [-1.6, 2.26, 16.74], [-0.0, 5.66, 16.74], [-0.0, 4.53, 18.34], [-1.6, 3.4, 18.34], [-1.6, 2.26, 19.94], [-0.0, 5.66, 19.94], [-0.0, 4.53, 21.54], [-1.6, 3.4, 21.54], [-1.59, 2.27, 23.16], [0.0, 5.67, 23.15], [0.01, 4.55, 24.77], [-1.59, 3.41, 24.77], [-1.61, 2.34, 26.43], [0.02, 5.71, 26.38], [0.07, 4.58, 27.99], [-1.57, 3.46, 28.08], [0.69, 5.25, 49.01], [-0.13, 0.73, 47.96], [-0.02, 4.29, 47.73], [1.4, 2.86, 47.84], [0.66, 5.22, 46.33], [-0.98, 2.89, 46.42], [1.46, 3.0, 44.93], [-1.75, 1.92, 44.97], [-0.1, 0.71, 44.96], [-0.91, 2.98, 43.5], [0.69, 5.25, 43.55], [-0.17, 0.7, 42.1], [-0.23, 4.08, 42.1], [1.5, 2.97, 42.1], [0.69, 5.25, 40.64], [-0.91, 2.98, 40.69], [1.43, 2.96, 39.24], [-1.84, 1.82, 39.24], [-0.1, 0.7, 39.23], [-0.91, 2.98, 37.78], [0.69, 5.25, 37.83], [-0.17, 0.7, 36.37], [-0.23, 4.08, 36.38], [1.5, 2.97, 36.37], [0.67, 5.25, 34.89], [-0.93, 2.98, 34.92], [1.45, 2.97, 33.52], [-1.75, 1.85, 33.55], [-0.12, 0.71, 33.53], [-0.92, 2.88, 31.99], [0.74, 5.21, 32.08], [-0.17, 0.78, 30.36], [-0.14, 4.22, 30.82], [1.49, 2.97, 30.63], [0.39, 5.2, 29.28], [-2.51, 7.52, 49.01], [-3.33, 2.99, 47.96], [-3.22, 6.55, 47.73], [-1.8, 5.12, 47.84], [-2.54, 7.48, 46.33], [-4.18, 5.15, 46.42], [-1.74, 5.26, 44.93], [-4.95, 4.18, 44.97], [-3.3, 2.97, 44.96], [-4.11, 5.25, 43.5], [-2.51, 7.51, 43.55], [-3.37, 2.96, 42.1], [-3.44, 6.34, 42.1], [-1.7, 5.23, 42.1], [-2.51, 7.51, 40.64], [-4.11, 5.25, 40.69], [-1.77, 5.23, 39.24], [-5.04, 4.08, 39.24], [-3.3, 2.97, 39.23], [-4.11, 5.25, 37.78], [-2.51, 7.51, 37.83], [-3.37, 2.96, 36.37], [-3.44, 6.34, 36.38], [-1.7, 5.23, 36.37], [-2.52, 7.5, 34.88], [-4.12, 5.24, 34.93], [-1.77, 5.24, 33.56], [-5.02, 4.08, 33.52], [-3.32, 2.97, 33.47], [-4.18, 5.26, 32.04], [-2.54, 7.59, 32.0], [-3.33, 2.97, 30.69], [-3.41, 6.32, 30.76], [-1.7, 5.25, 30.91], [-3.65, 5.35, 29.2]], "relaxed_positions_A": [[-1.6, 6.56, 7.47], [-3.2, 5.61, 6.99], [-3.2, 4.53, 8.71], [-4.8, 3.43, 8.74], [-1.6, 6.79, 10.35], [-3.2, 5.66, 10.33], [-3.2, 4.53, 11.94], [-1.6, 7.92, 11.94], [-1.6, 6.79, 13.54], [-3.2, 5.66, 13.54], [-3.2, 4.53, 15.14], [-4.8, 3.4, 15.14], [-1.6, 6.79, 16.74], [-3.2, 5.66, 16.74], [-3.2, 4.53, 18.34], [-4.8, 3.4, 18.34], [-1.6, 6.79, 19.94], [-3.2, 5.66, 19.94], [-3.2, 4.53, 21.54], [-4.8, 3.4, 21.54], [-1.61, 6.79, 23.14], [-3.21, 5.65, 23.15], [-3.21, 4.51, 24.75], [-1.61, 7.91, 24.75], [-1.62, 6.75, 26.33], [-3.22, 5.62, 26.35], [-3.32, 4.57, 28.05], [-1.67, 7.83, 27.97], [-4.8, 6.56, 7.47], [0.0, 1.09, 6.99], [0.0, 0.0, 8.71], [1.6, 3.43, 8.74], [-4.8, 6.79, 10.35], [0.0, 1.13, 10.33], [0.0, 0.0, 11.94], [1.6, 3.4, 11.94], [1.6, 2.26, 13.54], [0.0, 1.13, 13.54], [0.0, 0.0, 15.14], [1.6, 3.4, 15.14], [1.6, 2.26, 16.74], [0.0, 1.13, 16.74], [0.0, 0.0, 18.34], [1.6, 3.4, 18.34], [1.6, 2.26, 19.94], [0.0, 1.13, 19.94], [0.0, 0.0, 21.54], [1.6, 3.4, 21.54], [-4.81, 6.79, 23.12], [-0.01, 1.14, 23.13], [3.19, 4.52, 24.72], [1.59, 3.39, 24.71], [-4.78, 6.74, 26.26], [-0.03, 1.19, 26.33], [-3.22, 8.78, 27.5], [1.58, 3.35, 27.81], [-1.6, 2.03, 7.47], [0.0, 5.61, 6.99], [0.0, 4.53, 8.71], [-1.6, 3.43, 8.74], [-1.6, 2.26, 10.35], [0.0, 5.66, 10.33], [0.0, 4.53, 11.94], [-1.6, 3.4, 11.94], [-1.6, 2.26, 13.54], [0.0, 5.66, 13.54], [0.0, 4.53, 15.14], [-1.6, 3.4, 15.14], [-1.6, 2.26, 16.74], [0.0, 5.66, 16.74], [0.0, 4.53, 18.34], [-1.6, 3.4, 18.34], [-1.6, 2.26, 19.94], [0.0, 5.66, 19.94], [0.0, 4.53, 21.54], [-1.6, 3.4, 21.54], [-1.6, 2.27, 23.16], [0.0, 5.66, 23.15], [0.01, 4.55, 24.77], [-1.59, 3.41, 24.77], [-1.61, 2.34, 26.42], [0.02, 5.7, 26.38], [0.09, 4.59, 27.99], [-1.56, 3.47, 28.09], [0.71, 5.26, 49.02], [-0.1, 0.73, 47.97], [0.01, 4.29, 47.74], [1.42, 2.86, 47.85], [0.69, 5.22, 46.34], [-0.95, 2.89, 46.43], [1.49, 3.0, 44.94], [-1.72, 1.92, 44.98], [-0.08, 0.71, 44.97], [-0.89, 2.99, 43.52], [0.72, 5.25, 43.57], [-0.15, 0.7, 42.11], [-0.21, 4.08, 42.12], [1.52, 2.97, 42.11], [0.72, 5.25, 40.65], [-0.88, 2.99, 40.7], [1.45, 2.97, 39.25], [-1.81, 1.82, 39.25], [-0.08, 0.71, 39.24], [-0.89, 2.99, 37.79], [0.72, 5.25, 37.84], [-0.15, 0.7, 36.38], [-0.21, 4.08, 36.39], [1.52, 2.97, 36.38], [0.7, 5.25, 34.92], [-0.91, 2.98, 34.94], [1.47, 2.97, 33.53], [-1.73, 1.85, 33.57], [-0.1, 0.71, 33.54], [-0.91, 2.89, 32.01], [0.75, 5.21, 32.1], [-0.15, 0.77, 30.4], [-0.12, 4.22, 30.83], [1.52, 2.96, 30.72], [0.41, 5.19, 29.29], [-2.49, 7.52, 49.02], [-3.3, 2.99, 47.97], [-3.19, 6.56, 47.74], [-1.78, 5.13, 47.85], [-2.52, 7.49, 46.34], [-4.15, 5.16, 46.43], [-1.71, 5.27, 44.94], [-4.92, 4.19, 44.98], [-3.28, 2.98, 44.97], [-4.09, 5.25, 43.52], [-2.48, 7.52, 43.57], [-3.35, 2.97, 42.11], [-3.41, 6.35, 42.12], [-1.68, 5.23, 42.11], [-2.49, 7.52, 40.65], [-4.08, 5.25, 40.7], [-1.75, 5.23, 39.25], [-5.01, 4.08, 39.25], [-3.28, 2.97, 39.24], [-4.09, 5.25, 37.79], [-2.48, 7.52, 37.84], [-3.35, 2.97, 36.38], [-3.41, 6.35, 36.39], [-1.68, 5.23, 36.38], [-2.5, 7.5, 34.91], [-4.1, 5.24, 34.96], [-1.74, 5.24, 33.58], [-5.0, 4.08, 33.52], [-3.29, 2.97, 33.5], [-4.15, 5.25, 32.08], [-2.5, 7.57, 32.03], [-3.31, 2.96, 30.69], [-3.38, 6.3, 30.78], [-1.69, 5.24, 30.92], [-3.66, 5.35, 29.22]], "largest_force_eV_per_A": 0.029}, "notes_on_the_results": {"warnings": ["The slab of BaTiO₃ carries a field, by which its levels are put 0.16 eV lower at the interface than in its middle. The values are less sure for that.", "BaTiO₃'s bare levels, and so the dipole, are those of its partly filled plane, and may be far from a real surface's. So may the line-up, where the crystals hardly bond.", "In r²SCAN's narrower gaps the two crystals' bands overlap, so charge that passes between them may make the offsets too small.", "The joined cell has rearranged, moving an atom of O in BaTiO₃ by 2.5 Å, and another search could end elsewhere.", "Alone, the slab of BaTiO₃ has rearranged, moving an atom of O by 2.7 Å, much as in the joined cell. Its bare levels are that slab's, and the work is measured against it."]}, "run_times": ["structure search with the learned potential PET-MAD and D3 (154 atoms): 564 s on 16 vCPUs (AMD EPYC).", "r²SCAN+rVV10 potentials and edges of a bulk crystal in our DFT code, 2 runs (2 to 5 atoms): 6 to 17 s each on 16 vCPUs (Intel Xeon).", "HSE06 band edges of a bulk crystal in our DFT code, 2 runs (2 to 5 atoms): 7 to 19 s each on 16 vCPUs (Intel Xeon).", "r²SCAN+rVV10 relaxation of a slab in our DFT code, 3 runs (70 to 154 atoms): 33 to 659 s each on 16 vCPUs (AMD EPYC, Intel Xeon).", "r²SCAN+rVV10 single point of a slab in our DFT code, 3 runs (70 to 154 atoms): 59 to 399 s each on 16 vCPUs (AMD EPYC, Intel Xeon)."]}